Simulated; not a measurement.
{"property": "local vibrational modes of a defect", "host": "silicon", "formula": "Si", "defect": "Zn on a site of Si paired with an interstitial H", "symbol": "Zn_Si–H_i", "charge": "-1", "space_group_of_the_host": "Fd-3m", "series": ["Local modes of an interstitial H paired with another defect, in silicon", "Local modes of Zn_Si–H_i in silicon, by charge", "Local modes of Zn_Si–H_i(-1) across hosts"], "method": "Every value is calculated by DFT, and not measured, in the plane-wave PAW program VASP 6.6.1, and is in the meta-GGA r²SCAN unless it's under another method's name. The cell has 216 sites, on the lattice of r²SCAN in our DFT code, with one mean-value k-point, a cutoff of 500 eV and the PAW files H_GW, Si and Zn_GW. Its charge has a uniform background, and its forces no correction for that. Each run began with a rough one in PBEsol, from neutral atoms, whose mismatch in charge can set off a BRMIX warning there. The form and spin that it starts from were the lowest at this charge in HSE06, in a search of many sites, shapes and spins in our DFT code, on an earlier build, in which this charge is stable for some Fermi levels. That leaves out states whose carrier spreads into the host's bands. Such a search misses a lower form in about 4% of cases. r²SCAN relaxed that start, and moved the light atom (H#1) by ±0.02 Å along three axes. The other force constants began as the perfect supercell's in r²SCAN, with guessed springs for new bonds. Those that a local mode needs were then calculated, by further moves along it, until at least 95% of it lay along calculated moves. That analysis is by our own code. To compare methods, r²SCAN, the screened hybrid HSE06 and the GGAs PBEsol and RPBE were each set to relax the defect in a cell of 64 sites with one k-point, and to move it there along the highest of those modes, up to three (only the highest of a degenerate set), allowing for a small change in their shape. All keep that one lattice. Each method's own would change its values. A stretch's anharmonic levels solve Schrödinger's equation on r²SCAN's curve along that mode alone. That leaves out its coupling to bends, rotation and the neighbours' own motion, which matters most for H between two atoms or in a strong hydrogen bond. There is no dispersion term, spin–orbit coupling, temperature or zero-point expansion of the lattice.", "lab_check": "For modes of H, r²SCAN passed a check against 43 measured lines, mostly stretches, in Si, Ge, III–V and II–VI compounds and oxides. Taking the anharmonic fundamental where one is given, it was 3.3% off on average and 12% at worst, and its changes between defects in one host were 15% off, with the right sign in all 61 that were over 3%. Ten of those stretches have only a harmonic value, which was 5% too high on average. With the same anharmonic shifts, HSE06 was about 4% off (mostly too high), PBEsol 6% (mostly too low) and RPBE 3%. Over both H and heavier atoms, 45 isotope shifts were 4.6% off. Most of the measured lines were read in abstracts, reviews and tables, and no mode in a gap of the host's bands was among them.", "known_error": "In four defects in silicon, a 2×2×2 k-mesh changed the local modes in this cell by at most 1.3%. But it changed the two of H beside Pt by 6% and 25%, and H beside Ag didn't converge on it, so a defect with a deep level and a soft bond can be much further off. Harder PAW files at 950 eV changed 115 defects' modes by 0.5% on average and 7% at most. Moving every atom changed three defects' by at most 0.2%. A mode near a band's edge can count as local in one cell and not in another, and one can be missed if it's weakly localised, above all in a gap, or if it lies mostly on a displaced neighbour. Under 1,000 cm⁻¹ HSE06's values, which come from its forces, are now and then rough. ", "definitions": "A local mode here lies outside the perfect crystal's phonon bands (over 1% above their top, or in a gap and 2.5% clear of them), and has at least 30% of its kinetic energy on the light atoms and their neighbours. The defect's other atoms may have modes of their own, which are given apart, and only where they were calculated and lie over 2% above the bands. The point group is that of the atoms within about 3 Å of the defect, to 0.05 Å. Modes that it makes degenerate are given as one, at their mean, since the cell's shape and its k-points can split them, and can lower the point group too. Wavenumbers are harmonic unless they're called anharmonic, and are for each element's commonest isotope. Whether a mode shows in infrared absorption or Raman scattering isn't calculated. A light atom's force constants and own wavenumbers are with every other atom held, along its three principal axes, and aren't lines of a spectrum. Its quartiles are those of the wavenumbers among which its kinetic energy along that axis is shared once all atoms move. Inside the host's bands these are rough, since they rest mostly on the perfect crystal's force constants, and are no sharp lines. A small v is a vacancy.", "structure_in_r²SCAN": {"shape": "One Zn lies 0.45 Å from a 4-fold site of Si, with 1 H at 1.72 Å and 3 Si at 2.31 to 2.33 Å. One H lies between the sites, with 1 Si at 1.49 Å and 1 Zn at 1.72 Å. Those two atoms are 1.72 Å apart.", "point_group": "Cs", "atoms_Å": {"H#1": "0.000 0.000 0.000", "Si#2": "0.996 -0.506 -0.994", "Zn#3": "-0.757 1.340 0.757"}, "largest_force_left_eV/Å": 0.006}, "electrons_in_r²SCAN": {"net_spin_μB": 0, "least_gap_within_one_spin_at_the_k_point_eV": 0.94, "energies_of_other_net_spins_above_it_unrelaxed_with_64_sites_and_one_k_point_eV": {"2 μB": 1.07}}, "top_of_the_host's_phonon_bands_in_r²SCAN": "519 cm⁻¹, from the force constants of a perfect cell of 216 sites.", "local_modes": [{"r²SCAN_wavenumber_cm⁻¹": 2217, "degeneracy": 1, "lies": "327% above the host's phonon bands", "motion": "It mainly stretches Si#2–H#1.", "shares_of_its_kinetic_energy": {"H#1": 0.98, "Si#2": 0.02}, "moves_for_a_longest_of_1": {"H#1": "-0.62 0.49 0.62"}, "changes_of_bonds_with_those_moves": {"H#1–Si#2": 1.01, "H#1–Zn#3": -0.93}, "direction_of_H#1's_move": "6° from a ⟨111⟩ direction", "isotopes_in_r²SCAN": [{"change": "D in place of H at H#1", "wavenumber_cm⁻¹": 1586, "shift_cm⁻¹": -631.4, "ratio_of_H's_to_D's": 1.398}, {"change": "³⁰Si in place of ²⁸Si at Si#2", "wavenumber_cm⁻¹": 2216, "shift_cm⁻¹": -1.6}], "anharmonic_in_r²SCAN": {"fundamental_cm⁻¹": "not given, as the stretch pulls on the neighbours too hard for one coordinate to describe it, which makes its harmonic value rough too", "change_in_Si#2–H#1_in_Å_and_energy_in_eV": ["-0.314 1.379", "-0.157 0.274", "0.000 0.000", "0.157 0.191", "0.314 0.710", "0.470 1.593"]}, "by_method_with_64_sites_and_one_k_point_cm⁻¹": {"r²SCAN": 2151, "HSE06": 2169, "PBEsol": 1808, "RPBE": 1997}, "methods'_range_as_%_of_their_mean": 17.8}, {"r²SCAN_wavenumber_cm⁻¹": 678, "degeneracy": 1, "lies": "31% above the host's phonon bands", "shares_of_its_kinetic_energy": {"H#1": 0.83, "Si#2": 0.12, "Zn#3": 0.02}, "moves_for_a_longest_of_1": {"H#1": "-0.32 -0.89 0.32", "Si#2": "0.05 0.00 -0.05"}, "changes_of_bonds_with_those_moves": {"H#1–Si#2": 0.19, "H#1–Zn#3": 0.44}, "direction_of_H#1's_move": "27° from a ⟨100⟩ direction", "isotopes_in_r²SCAN": [{"change": "D in place of H at H#1", "no_value": "It then mixes with other modes, or no longer counts as local."}, {"change": "³⁰Si in place of ²⁸Si at Si#2", "wavenumber_cm⁻¹": 675, "shift_cm⁻¹": -2.6}], "note": "In a cell of 64 sites with one k-point it changed its shape, or by over 6%, so its value is less sure, and the methods aren't compared on it."}], "light_atoms_in_r²SCAN": [{"atom": "H#1", "neighbours_Å": {"Si#2": 1.495, "Zn#3": 1.715}, "angle_between_them_°": 148, "principal_axes": [{"axis": "-0.62 0.49 0.61", "force_constant_eV/Å²": 17.8, "own_wavenumber_cm⁻¹": 2193, "quartiles_cm⁻¹": [2220, 2220, 2220]}, {"axis": "-0.35 -0.87 0.35", "force_constant_eV/Å²": 1.47, "own_wavenumber_cm⁻¹": 629, "quartiles_cm⁻¹": [680, 680, 680]}, {"axis": "0.71 0.00 0.71", "force_constant_eV/Å²": 0.43, "own_wavenumber_cm⁻¹": 341, "quartiles_cm⁻¹": [280, 350, 390]}], "harmonic_zero_point_energy_saved_by_D_meV": 56}], "bonds_by_method_with_64_sites_and_one_k_point_Å": {"H#1–Si#2": {"r²SCAN": 1.504, "HSE06": 1.502, "PBEsol": 1.565, "RPBE": 1.525}}, "host_crystal": {"primitive_cell_Å": ["0.0000 2.7221 -2.7221", "-2.7221 -2.7221 0.0000", "0.0000 2.7221 2.7221"], "supercell_matrices": {"216 sites": [[-3, -6, -3], [-3, 0, 3], [-3, 0, -3]], "64 sites": [[-2, -4, -2], [-2, 0, 2], [-2, 0, -2]]}}, "run_times": ["r²SCAN relaxation, force constants and local modes, in VASP, in the main cell (217 atoms): 4,135 s on 32 vCPUs (AMD EPYC).", "r²SCAN relaxation and displacements, in VASP, in the small cell (65 atoms): 525 s on 16 vCPUs (AMD EPYC).", "HSE06 relaxation and displacements, in VASP, in the small cell (65 atoms): 741 s on 16 vCPUs (AMD EPYC).", "PBEsol relaxation and displacements, in VASP, in the small cell (65 atoms): 151 s on 16 vCPUs (AMD EPYC).", "RPBE relaxation and displacements, in VASP, in the small cell (65 atoms): 160 s on 16 vCPUs (AMD EPYC).", "r²SCAN single point at another spin, in VASP, in the small cell (65 atoms): 53 s on 16 vCPUs (AMD EPYC)."]}